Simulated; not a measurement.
{"fragment": "Al(N(CH3)2)3", "formula": "AlC6H18N3", "covered_by": "PF3*, about 1.9 a nm²", "face": "RuAl(100)", "about": "Part of a network of reactions for the thermal atomic layer deposition of RuAl on itself. The slab was cut from the crystal at rev-vdW-DF2's lattice (a = 2.993 Å), and is 8.8 Å thick, with its lowest 57% of atoms held and Al outermost. In rev-vdW-DF2 it had the lowest surface energy of 8 endings of 5 low-index faces that aren't polar, each in its smallest cell, at chemical potentials midway between those of the film's equilibria with its two neighbouring solids. In rev-vdW-DF2's tests of this slab with Cl, CO and an adatom, a finer k-mesh than the energies' moved an energy of adsorption by up to 0.02 eV (0.9%), a wider cell (where the site was the same) by 0.02 eV (0.9%), and more held layers by 0.02 eV (1.2%), where the percentages are of those energies' mean size.", "method": "Plane-wave PAW DFT. rev-vdW-DF2 made the structures and vibrations, from starts that learned potentials proposed, and r²SCAN+rVV10, optB88-vdW and RPBE are single points on those structures. optB88-vdW is close kin to rev-vdW-DF2, so their agreement shows little. RPBE has no dispersion, so it binds large fragments too weakly, to the slab and to each other. A star marks what is adsorbed. Energies are electronic, with no zero-point energy unless they say so. PET-MAD ran with D3 dispersion.", "no_result": "In DFT no start left it on the surface with the layer and the slab whole, and with no bond to a spectator that would count here as another species. That doesn't show that it can't bind.", "run_times": ["a search for a fragment's layers with the learned potential PET-MAD (154 atoms): 3,158 s on 16 vCPUs (Intel Xeon).", "anneals by molecular dynamics, and relaxations with a learned potential, and not DFT (138 atoms): 117 s on one shared H100.", "relaxations with a learned potential, and not DFT, 2 runs (138 to 166 atoms): 4 s each on one shared H100.", "rev-vdW-DF2 relaxation of a slab, 11 runs (138 to 166 atoms): 100 to 2,008 s each on 16 vCPUs (AMD EPYC, Intel Xeon).", "rev-vdW-DF2 single point on a slab, with a search for lower electronic states, 6 runs (138 to 166 atoms): 39 to 511 s each on 16 vCPUs (AMD EPYC, Intel Xeon).", "a search for a fragment's poses with the learned potential PET-MAD (154 atoms): 1,726 s on 16 vCPUs (AMD EPYC).", "a search for a fragment's poses among spectators with the learned potential PET-MAD (166 atoms): 1,249 s on 16 vCPUs (AMD EPYC).", "r²SCAN+rVV10 single point on a slab, with a search for lower electronic states, 3 runs (138 to 166 atoms): 170 to 279 s each on 16 vCPUs (AMD EPYC).", "optB88-vdW single point on a slab, with a search for lower electronic states, 3 runs (138 to 166 atoms): 63 to 272 s each on 16 vCPUs (AMD EPYC, Intel Xeon).", "RPBE single point on a slab, with a search for lower electronic states, 3 runs (138 to 166 atoms): 89 to 144 s each on 16 vCPUs (AMD EPYC, Intel Xeon).", "rev-vdW-DF2 relaxation with a molecule's height held in the DFT code, with the learned potential PET-MAD choosing the steps (166 atoms): 738 s on 16 vCPUs (Intel Xeon)."]}